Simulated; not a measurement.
{"formula": "Li2CrPoO6", "space_group": "R3", "property": "Bader charges", "method": {"name": "r²SCAN, with Bader's analysis of the density", "program": "our DFT code", "known_error": "In our tests on over 100 crystals, our DFT code's and VASP's mean charges of an element differed by 0.01 e in the median, and by about 0.3 e at most, in perchlorates, where our DFT code's match a calculation with all the electrons."}, "notes": ["Sites are numbered by element in the order of the structure's list, and are given only where an element's atoms differ by 0.05 e or more.", "A Bader charge is not an oxidation state: in a salt it's usually smaller, and in an alloy it also counts how the atoms share the space.", "Our own script averages the atoms' charges, and gives any maximum of the density on a bond between two like atoms of a non-metal or metalloid to those atoms.", "The values leave out spin–orbit coupling.", "The remaining notes are on the crystal's structure and ground state.", "Nearly all the compounds of Po from which the hull is built are copies of like elements' compounds, so a missing competing phase is likelier than usual."], "caution": "The crystal's structure or ground state is in some doubt; see the notes after the results.", "structure": {"cell": {"a": 5.175, "c": 14.423}, "sites": [["Li", "3a", 0, 0, 0], ["Li", "3a", 0, 0, 0.4781], ["Cr", "3a", 0, 0, 0.2015], ["Po", "3a", 0, 0, 0.7089], ["O", "9b", -0.0065, 0.287, 0.2486], ["O", "9b", 0.0414, 0.6633, 0.7652]], "relaxed_in": "r²SCAN", "starting_structure": "a guess, made by putting other elements into another crystal's structure, with its cell estimated from like compounds, by learned potentials and a fit to DFT's volumes"}, "values": {"mean_charges_e": {"Li": 0.91, "Cr": 2.24, "Po": 2.37, "O": -1.07}, "charges_of_unlike_sites_e": {"O1": -0.92, "O2": -1.22}, "mean_basin_volumes_Å3": {"Li": 3.1, "Cr": 6.3, "Po": 16.8, "O": 13.7}}, "ground_state": {"method": "r²SCAN", "program": "our DFT code", "energy_above_hull_meV_per_atom": 177, "magnetic_order": "none", "kind_of_order_is_decided_in_this_method": false}, "notes_on_the_results": {"notes": ["The remaining notes are on the crystal's structure and ground state.", "The crystal's relaxation moved far from the starting structure.", "A rougher run with a net moment of 1 μB held in the primitive cell lay 33 meV per atom lower, so a state with moments probably lies lower.", "Spin–orbit coupling narrows the gap in r²SCAN little, if at all. In our tests on such compounds of Pb, Bi or Po, that gap was typically 20 to 30% narrower than HSE06's, which may itself be too wide."]}, "run_times": {"this_property": ["Our DFT code, r²SCAN single point with Bader charges (10 atoms, 7×7×7 k-mesh): 38 s on 4 vCPUs (Intel Xeon)."]}}